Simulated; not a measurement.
{"material": "Fm-3m Li₂Se(110) on P6₃/mmc InGaO₃(11-20)", "family": "junctions of semiconductors and insulators", "design": {"substrate": "InGaO3", "film": "Li2Se", "fit": 1}, "method": "One abrupt interface between two stoichiometric slabs in vacuum, at 0 K, with the film strained to the substrate. Indices are on the axes of each space group's standard setting. Each crystal was relaxed beforehand in r²SCAN+rVV10 in VASP. The learned potential PET-MAD ranked its faces and endings, and with D3 chose the arrangement, and but for magnetic metals and some other magnets set the film's thinning and inner displacements and each slab's far face, which DFT holds as they are. r²SCAN+rVV10 in our DFT code (PAW, 480 eV, dipole correction) relaxed up to 6 Å on each side of the interface, and the same atoms of each slab alone, for up to three pairs of endings. The values are those of the pair with the highest work of separation less the cost of its two cuts, which is the potential's less what the bare slabs gain in DFT. Band edges are those of the unstrained bulk crystals in HSE06, plus any spin–orbit shift, lined up by the atoms' potentials in each slab's middle, and followed to the interface along any field there. The spin–orbit shifts of InGaO₃ and Li₂Se are from r²SCAN in VASP.", "check_against_measurements": {"summary": "The valence offsets were compared with published measurements on 103 pairs, whatever face was measured, and the conduction offsets on 40, many of them derived from measured gaps. They were 0.91 and 0.93 eV off (root mean square). Half of the valence offsets were within 0.38 eV, but 19 missed by over 1 eV, and the worst by 3.9 eV. Sorted afterwards, those with a face that is said to be made neutral by a partly filled plane, or with a warning of a field, did no better than predicting no change, and those with a gap of over 6 eV were about 1.2 eV off. The work and the dipole are unchecked. About a fifth of the library was added after this comparison: most of its magnets, ordered alloys and semimetals, every crystal of over 24 atoms, and those with Pr, Nd or a noble gas.", "properties": {"valence offset": {"bar": "missed, with a mean error in a change of 0.92 eV, against a bar of 0.35 and 1.76 for predicting no change", "least_change_taken_as_resolved": "0.95 eV"}, "conduction offset": {"bar": "missed, with a mean error in a change of 0.70 eV, against a bar of 0.35 and 1.42 for predicting no change", "least_change_taken_as_resolved": "0.95 eV"}}}, "known_limit": "Our DFT code often warns that a k-mesh, which is shifted off Γ, lacks the crystal's symmetry. For 107 bulk crystals with that warning, the HSE06 gaps were within 0.1 eV of VASP's. Its effect on the slabs is untested.", "warnings": ["Nothing tests how far the two crystals would react in time, or whether this interface could be grown. Other faces, endings or oxygen contents can give very different values."], "caution": "Some of these results are doubtful; see the notes after them.", "substrate": {"formula": "InGaO3", "space_group": "P6_3/mmc", "lattice_lengths_A": [3.322, 3.322, 12.027], "face": "(11-20)", "cells_in_the_ending": 1, "outer_planes_before_relaxing": "In₂Ga₂O₆, In₂Ga₂O₆ at 1.7 Å", "on_the_relaxed_bare_face": "each element's outermost atom lies at a depth of 0.0 Å for O, 0.2 Å for In and 0.3 Å for Ga", "hse06_gap_eV": 3.29, "r2scan_rvv10_gap_without_spin_orbit_coupling_eV": 2.19, "spin_orbit_coupling_included": true, "bare_ionisation_energy_eV": 7.2, "bare_electron_affinity_eV": 3.91}, "film": {"formula": "Li2Se", "space_group": "Fm-3m", "lattice_lengths_A": [5.954, 5.954, 5.954], "face": "(110)", "cells_in_the_ending": 1, "outer_planes_before_relaxing": "Li₂Se, Li₂Se at 2.1 Å", "on_the_relaxed_bare_face": "each element's outermost atom lies at a depth of 0.0 Å for Se and 0.1 Å for Li", "note": "The lattice lengths are the unstrained crystal's, and the bare levels the strained film's.", "hse06_gap_eV": 3.68, "r2scan_rvv10_gap_without_spin_orbit_coupling_eV": 3.4, "spin_orbit_coupling_included": true, "bare_ionisation_energy_eV": 5.65, "bare_electron_affinity_eV": 1.97}, "fit": "3 cells of Li₂Se(110) on 1 of InGaO₃(11-20), with [001] along [1-100], in 69.2 Å² and 191 atoms; the film is strained by −3.4% and −4.8% in the plane and +1.8% along its normal", "values": {"valence_offset_eV": 1.63, "conduction_offset_eV": 2.02, "work_of_separation_J_per_m2": 1.21, "shortest_distance_across_A": 1.79, "interface_dipole_eV": 0.07, "alignment": "staggered (type II), with the lower conduction edge in InGaO₃ and the higher valence edge in Li₂Se"}, "standard_errors": {}, "definitions": {"valence_offset_eV": "The film's valence edge less the substrate's.", "conduction_offset_eV": "The film's conduction edge less the substrate's.", "work_of_separation_J_per_m2": "The energy to part the interface into two relaxed slabs, with the film still strained.", "shortest_distance_across_A": "The shortest distance between an atom of the substrate and one of the film.", "interface_dipole_eV": "How far joining raises the film's levels against the substrate's, from where a common vacuum level puts them."}, "search": ["the learned potential PET-MAD, with D3's dispersion, relaxed 32 placings, and has a work of separation of 1.27 J/m² for this one", "InGaO₃ ends, before relaxing and in one cell of its face, in In₂Ga₂O₆, In₂Ga₂O₆ at 1.7 Å", "Li₂Se ends, before relaxing and in one cell of its face, in Li₂Se, Li₂Se at 2.1 Å"], "other_endings": [], "bonding": "shortest distance across 1.79 Å (Li–O, the film's atom first); contacts within 1.17 times their covalent radii and 0.7 Å of both atoms' shortest: Li–O 10.1 per nm² at 1.79–2.01 Å, Se–In 4.3 per nm² at 2.53–2.84 Å", "structure": {"cell_A": [[5.753, 0.0, 0.0], [0.0, 12.027, 0.0], [0.0, 0.0, 50.4]], "symbols": "In In Ga Ga O O O O O O In In Ga Ga O O O O O O In In Ga Ga O O O O O O In In Ga Ga O O O O O O In In Ga Ga O O O O O O In In Ga Ga O O O O O O In In Ga Ga O O O O O O In In Ga Ga O O O O O O In In Ga Ga O O O O O O In In Ga Ga O O O O O O In In Ga Ga O O O O O O Li Li Se Li Li Se Li Li Se Li Li Se Li Li Se Li Li Se Li Li Se Li Li Se Li Li Se Li Li Se Li Li Se Li Li Se Li Li Se Li Li Se Li Li Se Li Li Se Li Li Se Li Li Se Li Li Se Li Li Se Li Li Se Li Li Se Li Li Se Li Li Se Li Li Se Li Li Se Li Li Se", "substrate_atoms": 110, "positions_from_the_learned_potential_A": [[5.73, 11.67, 7.4], [0.03, 5.65, 7.4], [4.19, 2.96, 7.48], [1.57, 8.97, 7.48], [0.24, 3.33, 7.3], [5.51, 9.35, 7.3], [4.14, 1.07, 7.24], [1.91, 10.85, 7.2], [1.61, 7.08, 7.24], [3.85, 4.84, 7.19], [2.87, 0.06, 8.82], [2.88, 6.08, 8.82], [1.09, 2.98, 8.93], [4.67, 9.0, 8.93], [2.98, 2.9, 8.94], [2.77, 8.91, 8.94], [0.97, 1.01, 8.84], [4.65, 10.97, 9.1], [4.79, 7.02, 8.84], [1.11, 4.96, 9.1], [5.74, 0.05, 10.61], [0.01, 6.07, 10.61], [3.88, 3.02, 10.63], [1.87, 9.03, 10.63], [0.05, 2.94, 10.56], [5.7, 8.95, 10.56], [3.82, 1.06, 10.61], [1.88, 10.99, 10.56], [1.93, 7.07, 10.61], [3.88, 4.97, 10.56], [2.88, 0.0, 12.25], [2.88, 6.01, 12.25], [0.96, 3.01, 12.25], [4.79, 9.02, 12.25], [2.88, 3.01, 12.25], [2.88, 9.02, 12.25], [0.96, 1.05, 12.25], [4.79, 10.98, 12.25], [4.79, 7.07, 12.25], [0.96, 4.96, 12.25], [5.75, 0.0, 13.91], [5.75, 6.01, 13.91], [3.84, 3.01, 13.91], [1.92, 9.02, 13.91], [5.75, 3.01, 13.91], [5.75, 9.02, 13.91], [3.84, 1.05, 13.91], [1.92, 10.98, 13.91], [1.92, 7.07, 13.91], [3.84, 4.96, 13.91], [2.88, 0.0, 15.57], [2.88, 6.01, 15.57], [0.96, 3.01, 15.57], [4.79, 9.02, 15.57], [2.88, 3.01, 15.57], [2.88, 9.02, 15.57], [0.96, 1.05, 15.57], [4.79, 10.98, 15.57], [4.79, 7.07, 15.57], [0.96, 4.96, 15.57], [5.75, 0.0, 17.23], [5.75, 6.01, 17.23], [3.84, 3.01, 17.23], [1.92, 9.02, 17.23], [5.75, 3.01, 17.23], [5.75, 9.02, 17.23], [3.84, 1.05, 17.23], [1.92, 10.98, 17.23], [1.92, 7.07, 17.23], [3.84, 4.96, 17.23], [2.88, 0.0, 18.89], [2.88, 6.01, 18.89], [0.96, 3.01, 18.89], [4.79, 9.02, 18.89], [2.88, 3.01, 18.89], [2.88, 9.02, 18.89], [0.96, 1.05, 18.89], [4.79, 10.98, 18.89], [4.79, 7.07, 18.89], [0.96, 4.96, 18.89], [0.04, 11.95, 20.55], [5.75, 6.03, 20.59], [3.86, 3.04, 20.48], [1.91, 9.07, 20.53], [0.02, 3.03, 20.52], [5.73, 9.06, 20.53], [3.94, 1.09, 20.49], [1.96, 10.99, 20.54], [1.89, 7.06, 20.58], [3.84, 5.0, 20.61], [3.04, 0.47, 22.31], [2.86, 6.07, 22.28], [0.88, 3.09, 22.16], [4.76, 9.0, 22.14], [2.76, 2.9, 22.03], [2.91, 8.94, 22.15], [1.03, 0.71, 22.34], [4.59, 11.13, 22.31], [4.82, 7.05, 22.36], [0.92, 5.0, 22.35], [0.37, 11.4, 23.8], [5.71, 6.03, 24.1], [3.75, 3.14, 23.72], [1.99, 8.8, 23.79], [5.44, 2.56, 23.42], [0.29, 9.36, 23.37], [2.82, 1.68, 24.32], [2.35, 10.3, 24.77], [1.96, 7.0, 24.04], [3.72, 4.95, 23.95], [1.24, 2.02, 43.09], [4.33, 2.02, 43.08], [5.67, 0.01, 43.21], [4.28, 0.01, 41.05], [1.29, 0.01, 41.06], [2.79, 2.02, 41.08], [1.38, 2.02, 38.92], [4.2, 2.02, 38.92], [5.67, 0.01, 38.9], [4.26, 0.01, 36.79], [1.33, 0.01, 36.79], [2.8, 2.02, 36.79], [1.39, 2.02, 34.65], [4.2, 2.02, 34.65], [5.67, 0.01, 34.65], [4.26, 0.01, 32.5], [1.33, 0.01, 32.5], [2.8, 2.02, 32.5], [1.41, 2.02, 30.37], [4.23, 2.04, 30.37], [5.67, 0.01, 30.42], [4.24, 12.0, 28.37], [1.3, 0.1, 28.26], [2.86, 1.95, 28.32], [0.94, 2.15, 24.8], [3.29, 1.14, 25.96], [5.56, 0.13, 26.16], [1.24, 6.02, 43.09], [4.33, 6.03, 43.08], [5.67, 4.02, 43.21], [4.28, 4.02, 41.05], [1.29, 4.02, 41.06], [2.79, 6.02, 41.08], [1.38, 6.03, 38.92], [4.2, 6.03, 38.92], [5.67, 4.02, 38.9], [4.26, 4.02, 36.79], [1.33, 4.02, 36.79], [2.8, 6.03, 36.79], [1.39, 6.03, 34.65], [4.2, 6.03, 34.65], [5.67, 4.02, 34.65], [4.26, 4.02, 32.5], [1.33, 4.02, 32.5], [2.8, 6.03, 32.5], [1.39, 6.02, 30.38], [4.17, 5.99, 30.34], [5.68, 4.03, 30.32], [4.28, 3.93, 27.93], [1.47, 3.9, 28.21], [2.75, 6.03, 28.25], [0.23, 6.09, 27.43], [2.77, 5.87, 25.39], [0.34, 4.19, 26.03], [1.24, 10.03, 43.09], [4.33, 10.04, 43.08], [5.67, 8.03, 43.21], [4.28, 8.03, 41.05], [1.29, 8.03, 41.06], [2.79, 10.03, 41.08], [1.38, 10.04, 38.92], [4.2, 10.03, 38.92], [5.67, 8.03, 38.9], [4.26, 8.03, 36.79], [1.33, 8.03, 36.79], [2.8, 10.04, 36.79], [1.39, 10.04, 34.65], [4.2, 10.04, 34.65], [5.67, 8.03, 34.65], [4.26, 8.03, 32.5], [1.33, 8.03, 32.5], [2.8, 10.04, 32.5], [1.36, 10.04, 30.4], [4.18, 10.03, 30.38], [5.65, 8.02, 30.36], [4.11, 8.07, 28.23], [1.31, 8.14, 28.24], [2.72, 10.1, 28.31], [1.23, 10.03, 26.25], [3.85, 10.08, 25.87], [5.38, 8.03, 26.14]], "relaxed_positions_A": [[5.73, 11.67, 7.4], [0.03, 5.65, 7.4], [4.19, 2.96, 7.48], [1.57, 8.97, 7.48], [0.24, 3.33, 7.3], [5.51, 9.35, 7.3], [4.14, 1.07, 7.24], [1.91, 10.85, 7.2], [1.61, 7.08, 7.24], [3.85, 4.84, 7.19], [2.87, 0.06, 8.82], [2.88, 6.08, 8.82], [1.09, 2.98, 8.93], [4.67, 9.0, 8.93], [2.98, 2.9, 8.94], [2.77, 8.91, 8.94], [0.97, 1.01, 8.84], [4.65, 10.97, 9.1], [4.79, 7.02, 8.84], [1.11, 4.96, 9.1], [5.74, 0.05, 10.61], [0.01, 6.07, 10.61], [3.88, 3.02, 10.63], [1.87, 9.03, 10.63], [0.05, 2.94, 10.56], [5.7, 8.95, 10.56], [3.82, 1.06, 10.61], [1.88, 10.99, 10.56], [1.93, 7.07, 10.61], [3.88, 4.97, 10.56], [2.88, 0.0, 12.25], [2.88, 6.01, 12.25], [0.96, 3.01, 12.25], [4.79, 9.02, 12.25], [2.88, 3.01, 12.25], [2.88, 9.02, 12.25], [0.96, 1.05, 12.25], [4.79, 10.98, 12.25], [4.79, 7.07, 12.25], [0.96, 4.96, 12.25], [5.75, 0.0, 13.91], [5.75, 6.01, 13.91], [3.84, 3.01, 13.91], [1.92, 9.02, 13.91], [5.75, 3.01, 13.91], [5.75, 9.02, 13.91], [3.84, 1.05, 13.91], [1.92, 10.98, 13.91], [1.92, 7.07, 13.91], [3.84, 4.96, 13.91], [2.88, 0.0, 15.57], [2.88, 6.01, 15.57], [0.96, 3.01, 15.57], [4.79, 9.02, 15.57], [2.88, 3.01, 15.57], [2.88, 9.02, 15.57], [0.96, 1.05, 15.57], [4.79, 10.98, 15.57], [4.79, 7.07, 15.57], [0.96, 4.96, 15.57], [5.75, 0.0, 17.23], [5.75, 6.01, 17.23], [3.84, 3.01, 17.23], [1.92, 9.02, 17.23], [5.75, 3.01, 17.23], [5.75, 9.02, 17.23], [3.84, 1.05, 17.23], [1.92, 10.98, 17.23], [1.92, 7.07, 17.23], [3.84, 4.96, 17.23], [2.88, 0.0, 18.89], [2.88, 6.01, 18.89], [0.96, 3.01, 18.89], [4.79, 9.02, 18.89], [2.88, 3.01, 18.89], [2.88, 9.02, 18.89], [0.96, 1.05, 18.89], [4.79, 10.98, 18.89], [4.79, 7.07, 18.89], [0.96, 4.96, 18.89], [0.04, 11.96, 20.56], [5.75, 6.03, 20.6], [3.86, 3.04, 20.48], [1.9, 9.07, 20.53], [0.02, 3.03, 20.52], [5.72, 9.05, 20.53], [3.93, 1.1, 20.5], [1.93, 10.97, 20.51], [1.89, 7.06, 20.57], [3.84, 4.99, 20.61], [3.07, 0.51, 22.36], [2.85, 6.07, 22.28], [0.87, 3.11, 22.17], [4.76, 9.01, 22.13], [2.76, 2.92, 22.03], [2.91, 8.94, 22.14], [1.05, 0.7, 22.34], [4.59, 11.15, 22.31], [4.82, 7.06, 22.36], [0.92, 5.0, 22.36], [0.38, 11.4, 23.81], [5.7, 6.06, 24.11], [3.75, 3.16, 23.73], [2.0, 8.81, 23.78], [5.42, 2.55, 23.4], [0.31, 9.37, 23.34], [2.81, 1.71, 24.33], [2.35, 10.33, 24.74], [1.96, 7.01, 24.03], [3.72, 4.97, 23.96], [1.28, 2.0, 43.12], [4.37, 2.01, 43.12], [5.7, -0.0, 43.24], [4.32, -0.0, 41.08], [1.33, 0.0, 41.09], [2.83, 2.0, 41.11], [1.42, 2.01, 38.95], [4.24, 2.01, 38.95], [5.71, 0.0, 38.93], [4.3, 0.0, 36.82], [1.36, 0.0, 36.82], [2.83, 2.01, 36.82], [1.42, 2.01, 34.68], [4.24, 2.01, 34.68], [5.71, 0.0, 34.68], [4.3, 0.0, 32.54], [1.36, 0.0, 32.54], [2.83, 2.01, 32.53], [1.43, 2.01, 30.39], [4.24, 2.04, 30.39], [5.69, 0.0, 30.42], [4.24, 12.0, 28.4], [1.31, 0.09, 28.28], [2.85, 1.95, 28.31], [0.91, 2.16, 24.82], [3.27, 1.13, 25.97], [5.56, 0.15, 26.15], [1.28, 6.01, 43.12], [4.37, 6.02, 43.12], [5.7, 4.01, 43.24], [4.32, 4.01, 41.08], [1.33, 4.01, 41.09], [2.83, 6.01, 41.11], [1.42, 6.02, 38.95], [4.24, 6.01, 38.95], [5.71, 4.01, 38.93], [4.3, 4.01, 36.82], [1.36, 4.01, 36.82], [2.83, 6.01, 36.82], [1.42, 6.01, 34.68], [4.24, 6.02, 34.68], [5.71, 4.01, 34.68], [4.3, 4.01, 32.54], [1.36, 4.01, 32.54], [2.83, 6.01, 32.53], [1.48, 6.01, 30.36], [4.24, 5.99, 30.38], [5.73, 4.02, 30.31], [4.37, 3.8, 27.98], [1.54, 3.98, 28.21], [2.93, 6.01, 28.23], [-0.32, 6.07, 27.45], [2.71, 5.84, 25.42], [0.38, 4.25, 26.03], [1.28, 10.02, 43.12], [4.37, 10.02, 43.12], [5.7, 8.02, 43.24], [4.32, 8.02, 41.08], [1.33, 8.02, 41.09], [2.83, 10.02, 41.11], [1.42, 10.02, 38.95], [4.24, 10.02, 38.95], [5.71, 8.02, 38.93], [4.3, 8.02, 36.82], [1.36, 8.02, 36.82], [2.83, 10.02, 36.82], [1.42, 10.02, 34.68], [4.24, 10.02, 34.68], [5.71, 8.02, 34.68], [4.3, 8.02, 32.54], [1.36, 8.02, 32.54], [2.83, 10.02, 32.53], [1.39, 10.02, 30.41], [4.21, 10.01, 30.41], [5.7, 8.0, 30.34], [4.17, 8.16, 28.26], [1.38, 8.02, 28.16], [2.72, 10.09, 28.29], [1.24, 10.06, 26.25], [3.84, 10.1, 25.87], [5.4, 8.07, 26.09]], "largest_force_eV_per_A": 0.047}, "notes_on_the_results": {"warnings": ["The joined cell has rearranged, moving an atom of O in InGaO₃ by 1.3 Å and an atom of Li in Li₂Se by 2.2 Å, and another search could end elsewhere."]}, "run_times": ["structure search with the learned potential PET-MAD and D3 (191 atoms): 636 s on 16 vCPUs (AMD EPYC).", "r²SCAN+rVV10 potentials and edges of a bulk crystal in our DFT code, 2 runs (3 to 10 atoms): 6 to 9 s each on 16 vCPUs (AMD EPYC).", "HSE06 band edges of a bulk crystal in our DFT code, 2 runs (3 to 10 atoms): 5 to 8 s each on 16 vCPUs (AMD EPYC).", "r²SCAN+rVV10 relaxation of a slab in our DFT code, 3 runs (81 to 191 atoms): 53 to 856 s each on 16 vCPUs (AMD EPYC, Intel Xeon).", "r²SCAN+rVV10 single point of a slab in our DFT code, 3 runs (81 to 191 atoms): 26 to 270 s each on 16 vCPUs (AMD EPYC, Intel Xeon).", "HSE06 band edges of InGaO₃, at listed points and over the zone, in our DFT code (10 atoms): 13 s on 16 vCPUs (AMD EPYC).", "HSE06 band edges of Li₂Se, at listed points and over the zone, in our DFT code (3 atoms): 9 s on 16 vCPUs (AMD EPYC)."]}